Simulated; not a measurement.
{"formula": "Ba8Y3Pt4O18", "space_group": "Pm-3m", "property": "Bader charges", "method": {"name": "r²SCAN, with Bader's analysis of the density", "program": "our DFT code", "known_error": "In our tests on over 100 crystals, our DFT code's and VASP's mean charges of an element differed by 0.01 e in the median, and by about 0.3 e at most, in perchlorates, where our DFT code's match a calculation with all the electrons."}, "notes": ["Sites are numbered by element in the order of the structure's list, and are given only where an element's atoms differ by 0.05 e or more.", "A Bader charge is not an oxidation state: in a salt it's usually smaller, and in an alloy it also counts how the atoms share the space.", "Our own script averages the atoms' charges, and gives any maximum of the density on a bond between two like atoms of a non-metal or metalloid to those atoms.", "Electrons between the atoms, as in an electride, count as an atom's unless the density has a maximum there.", "The values leave out spin–orbit coupling.", "The remaining notes are on the crystal's structure and ground state.", "Without a U, r²SCAN can turn an insulating oxide or halide with moments into a metal.", "r²SCAN can give a metal moments that are too large, or that the real one lacks, and can choose the wrong order."], "structure": {"cell": {"a": 8.391}, "sites": [["Ba", "8g", 0.2629, 0.2629, 0.2629], ["Y", "3c", 0, 0.5, 0.5], ["Pt", "1b", 0.5, 0.5, 0.5], ["Pt", "3d", 0.5, 0, 0], ["O", "6f", 0.262, 0.5, 0.5], ["O", "12h", 0.2378, 0.5, 0]], "relaxed_in": "r²SCAN", "starting_structure": "a guess, made by putting other elements into another crystal's structure, and relaxing or resizing it with learned potentials"}, "values": {"mean_charges_e": {"Ba": 1.55, "Y": 2.16, "Pt": 0.98, "O": -1.27}, "charges_of_unlike_sites_e": {"Pt1": 1.61, "Pt2": 0.77}, "mean_basin_volumes_Å3": {"Ba": 25.8, "Y": 11.5, "Pt": 22.2, "O": 13.4}}, "ground_state": {"method": "r²SCAN", "program": "our DFT code", "energy_above_hull_meV_per_atom": 1, "magnetic_order": "ferromagnetic", "kind_of_order_is_decided_in_this_method": false}, "notes_on_the_results": {"notes": ["The basins leave out 4% of the cell, where the density is under 0.001 electrons per bohr³.", "The remaining notes are on the crystal's structure and ground state.", "The ground state's Fermi level lies less than 0.1 eV below a gap of about 0.6 eV, with 1 hole between them for every 33 atoms.", "Spin–orbit coupling takes the ground state's density of states at the Fermi level from 0.41 to 0.56 per eV per atom."]}, "run_times": {"this_property": ["Our DFT code, r²SCAN single point with Bader charges (33 atoms, 256 k-points, spin-polarised): 86 s on 16 vCPUs (AMD EPYC)."]}}